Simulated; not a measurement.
{"property": "segregation of a dopant, solute or vacancy to a planar fault", "host": "ZnTe", "host_structure": "zinc-blende", "fault": "intrinsic stacking fault on (1 1 1)", "guest": "Ca on a site of Zn, neutral", "series": ["Guests on sites of Zn at the intrinsic stacking fault on (1 1 1) in zinc-blende ZnTe"], "definition": "A segregation energy is that of the cell with the guest at a site, less that with it at the reference, 13.7 Å from the fault's middle. A negative one means that the fault binds the guest. The record is for this charge alone, which needn't be the stable one.", "method": "r²SCAN, with plane waves and PAW, in a fixed periodic cell of 192 sites, in which the faults lie 28 Å apart and the guest 15.0 Å from its images. The learned potential PET-MAD, which knows no charge, relaxed 20 starts, with the guest or its neighbours pushed off each site. r²SCAN relaxed every atom, from each ideal site, shaken and without symmetry. The plane waves faded out smoothly about a cutoff of 360 eV, with Gaussian smearing of 0.01 eV, and energies are taken to zero width. The k-mesh was 2×2×1, shifted off Γ. The DFT code's search for lower electronic states ran on each final structure, and included magnetic ones. HSE06 and PBEsol repeated the main sites as single points on r²SCAN's structures, at 300 and 300 eV. The structures were scaled by 0.992 for PBEsol, which brings the pure host to that functional's own volume. There is no spin–orbit coupling, and no vibration or temperature. Neighbours are listed out to 3.23 Å, or to 1.22 times the nearest one's distance if that is more.", "known_errors": "No segregation energy has been checked against a measurement. Wider or longer cells moved ten guests' energies by 0.003 eV (3%) on average, and at most by 0.019. A search with about three times the starts, and harder shakes, changed one of 32 cases drawn at random by over 0.01 eV: an interstitial H, by 0.08. None of those guests had a lone pair.", "segregation_energy_on_the_site_nearest_the_fault's_middle_eV": {"r2SCAN": -0.098, "HSE06": -0.087, "PBEsol": -0.095}, "agreement": "The methods agree on the sign. They span 0.011, or 12% of their mean size.", "sites": [{"height_ang": 0.45, "segregation_energy_eV": {"r2SCAN": -0.098, "HSE06": -0.087, "PBEsol": -0.095}, "r2SCAN": {"without_the_guest": {"stacking": "hexagonal", "neighbours_ang": "4 Te at 2.652", "bader_charge_e": 0.61}, "neighbours_ang": "3 Te at 2.962, 1 Te at 2.982", "move_off_the_site_ang": 0.08, "bader_charge_e": 1.45, "gap_on_a_mesh_that_misses_the_band_edges_eV": 2.46}}, {"height_ang": -3.1, "segregation_energy_eV": {"r2SCAN": -0.03, "HSE06": -0.027, "PBEsol": -0.031}, "r2SCAN": {"without_the_guest": {"stacking": "hexagonal", "neighbours_ang": "3 Te at 2.649, 1 Te at 2.656", "bader_charge_e": 0.61}, "neighbours_ang": "4 Te at 2.957", "move_off_the_site_ang": 0.01, "bader_charge_e": 1.45, "gap_on_a_mesh_that_misses_the_band_edges_eV": 2.46}}, {"height_ang": 3.99, "segregation_energy_eV": {"r2SCAN": -0.065}, "r2SCAN": {"without_the_guest": {"stacking": "cubic", "neighbours_ang": "4 Te at 2.648", "bader_charge_e": 0.61}, "neighbours_ang": "3 Te at 2.959, 1 Te at 2.984", "move_off_the_site_ang": 0.1, "bader_charge_e": 1.45, "gap_on_a_mesh_that_misses_the_band_edges_eV": 2.46}}, {"height_ang": 11.05, "segregation_energy_eV": {"r2SCAN": 0.0}, "r2SCAN": {"without_the_guest": {"stacking": "cubic", "neighbours_ang": "4 Te at 2.648", "bader_charge_e": 0.61}, "neighbours_ang": "4 Te at 2.957", "move_off_the_site_ang": 0.03, "bader_charge_e": 1.45, "gap_on_a_mesh_that_misses_the_band_edges_eV": 2.45}}, {"height_ang": -13.7, "role": "the reference", "stands_at_eV": 0.0, "r2SCAN": {"without_the_guest": {"stacking": "cubic", "neighbours_ang": "4 Te at 2.648", "bader_charge_e": 0.61}, "neighbours_ang": "4 Te at 2.957", "move_off_the_site_ang": 0.03, "bader_charge_e": 1.45, "gap_on_a_mesh_that_misses_the_band_edges_eV": 2.46}}], "change_in_the_fault's_energy_for_each_percent_of_those_sites_mJ_per_m2": {"about": "It's an estimate for dilute guests spread at random, with no segregation. One part sums the energies on the 3 atomic planes of Zn nearest the fault, and is uncertain by about 0.1, from the reference alone. The other is from the clean fault's energies in the DFT code under biaxial strains of ±2%, as each per cent changes the lattice by +0.158%, taken as alike along all axes.", "r2SCAN": -1.4, "its_parts": {"from_the_sites": -1.9, "from_the_lattice": 0.6}}, "relaxation_volume_at_the_reference_from_the_cell's_pressure_r2SCAN_ang3": 27.1, "clean_fault_r2SCAN": {"energy_mJ_per_m2": 22.3, "expansion_along_the_normal_ang": 0.034, "volume_for_each_site_ang3": 28.61}, "perfect_crystal_r2SCAN": {"space_group": "F-43m (216)", "unstrained_cell_to_which_the_indices_refer": {"a_ang": 6.114, "b_ang": 6.114, "c_ang": 6.114, "alpha": 90.0, "beta": 90.0, "gamma": 90.0}, "bulk_modulus_at_fixed_shape_and_sites_GPa": 50, "unstrained_gap_eV": 1.8}, "structures_r2SCAN": {"about": "The atoms are those nearest the guest, in Å from it, with z along the fault's normal.", "cell_ang": [[12.97, -7.488, 0.0], [0.0, 14.977, 0.0], [0.0, 0.0, 28.275]], "at_a_height_of_0.45_ang": ["Ca 0.000 0.000 0.000", "Te -2.436 -1.406 -0.925", "Te 0.002 2.813 -0.925", "Te 2.437 -1.405 -0.925", "Te 0.002 0.001 2.982", "Te -0.001 -0.001 -4.318", "Zn 0.000 2.556 -3.546", "Zn 2.215 -1.278 -3.546", "Zn -2.215 -1.279 -3.546", "Zn -2.202 3.827 0.083", "Zn -2.213 -3.821 0.082", "Zn 2.214 -3.821 0.083", "Zn -4.416 -0.006 0.082", "Zn 2.204 3.828 0.084", "Zn 4.418 -0.005 0.083", "Zn -2.195 -1.267 3.684", "Zn 0.002 2.538 3.683", "Zn 2.199 -1.266 3.683"], "at_the_reference": ["Ca 0.000 0.000 0.000", "Te 0.001 -0.001 2.956", "Te 2.404 1.387 -1.020", "Te 0.001 -2.775 -1.021", "Te -2.403 1.388 -1.021", "Zn -4.403 0.004 -0.027", "Zn 2.208 3.810 -0.027", "Zn -2.196 -3.817 -0.027", "Zn -2.205 3.812 -0.027", "Zn 4.405 0.005 -0.027", "Zn -2.209 -1.277 3.591", "Zn 2.198 -3.817 -0.026", "Zn 0.001 2.551 3.592", "Zn 2.211 -1.276 3.592", "Zn -2.207 1.275 -3.640", "Zn 2.210 1.275 -3.640", "Zn 0.001 -2.550 -3.641"]}, "run_times": ["r²SCAN relaxation of the perfect crystal, in the DFT code (2 atoms): 9 s on 8 vCPUs (AMD EPYC).", "r²SCAN relaxation of a fault, with single points of it and of the perfect crystal, in the DFT code (16 atoms): 59 s on 16 vCPUs (AMD EPYC).", "a search of a guest's sites and forms on the learned potential PET-MAD (192 atoms): 82 s on 16 vCPUs (Intel Xeon).", "r²SCAN runs of the wide cell without a guest, in the DFT code, 2 runs (192 atoms): 94 to 347 s each on 16 vCPUs (Intel Xeon).", "r²SCAN relaxation and single point of a guest at one site, in the DFT code, 5 runs (192 atoms): 516 to 1,336 s each on 16 vCPUs (AMD EPYC, Intel Xeon).", "HSE06 single points on r²SCAN's structures, in the DFT code (192 atoms): 81 s on one H100.", "PBEsol search for the perfect crystal's volume, in the DFT code (2 atoms): 5 s on 8 vCPUs (AMD EPYC).", "PBEsol single points on r²SCAN's structures, in the DFT code, 3 runs (192 atoms): 194 to 305 s each on 16 vCPUs (AMD EPYC, AMD EPYC 9755, Intel Xeon)."]}